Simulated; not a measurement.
{"formula": "Sm5O4(SeO3)2Cl3", "space_group": "C2/m", "property": "effective masses", "method": {"name": "r²SCAN without spin–orbit coupling or phonons, as the bare bands' conductivity masses, averaged over each edge's carriers at 300 K", "program": "Our DFT code and BoltzTraP2 26.3.1", "known_error": "We have no test with 4f electrons in the core, and in our tests against HSE06 with spin–orbit coupling, r²SCAN's mean masses were 8% off for the electrons of 12 semiconductors and 13% off for the holes of nine, which were mostly too light."}, "notes": ["A carrier's mass is the harmonic mean over directions.", "The distance to the next band is the least at one k-point, among the states within 0.1 eV of the edge.", "Real 4f levels, which are left out, can lie within the gap, and then take the place of a band edge.", "Values are capped at 50 mₑ. A heavier mass is only rough, and the interpolation's noise can make it far too light.", "Coordinates of k are in the reciprocal axes of the conventional cell.", "The remaining notes are on the crystal's structure and ground state.", "Sm is calculated as trivalent, with its 4f electrons held in the core, so their moment and levels are left out. Its PAW file is pslibrary's, regenerated with an added f projector that was set by agreement with VASP.", "Sm's empty 4f level may really lie below the conduction band, and narrow the gap.", "The gap in r²SCAN is usually too narrow, unless a real 4f level lies inside it."], "values": {"electron_mass_mₑ": 1.8, "electron_masses_by_direction_mₑ": {"along b": 1.0, "at 2° from the normal to the ab plane": 1.7, "at 2° from a": 13}, "electron_density_of_states_mass_mₑ": 3.5, "effective_density_of_conduction_states_at_300_K_per_cm3": 1.6e+20, "conduction_bottom_at": "near k = (0.04, 0.53, −0.49)", "distance_to_the_next_conduction_band_eV": 0.23, "hole_mass_mₑ": 2.1, "hole_masses_by_direction_mₑ": {"along b": 0.72, "along a": 22, "along c": "over 50"}, "hole_density_of_states_mass_mₑ": 7.8, "effective_density_of_valence_states_at_300_K_per_cm3": 5.4e+20, "valence_top_at": "near k = (0.67, 0, −0.44)", "distance_to_the_next_valence_band_eV": 0.0}, "structure": {"cell": {"a": 12.499, "b": 5.524, "c": 9.922, "beta": 89.97}, "sites": [["Sm", "2a", 0, 0, 0], ["Sm", "4i", 0.2889, 0, 0.8938], ["Sm", "4i", 0.3976, 0, 0.2386], ["Se", "4i", 0.0894, 0, 0.3138], ["Cl", "2d", 0, 0.5, 0.5], ["Cl", "4i", 0.166, 0, 0.6464], ["O", "4i", 0.2192, 0, 0.2764], ["O", "8j", 0.0526, 0.2356, 0.2069], ["O", "8j", 0.1449, 0.2542, 0.9404]], "relaxed_in": "r²SCAN", "starting_structure": "a guess, made by putting other elements into another crystal's structure, and relaxing or resizing it with learned potentials"}, "ground_state": {"method": "r²SCAN", "program": "our DFT code", "energy_above_hull_meV_per_atom": 6, "magnetic_order_without_4f_moments": "none"}, "notes_on_the_results": {"notes": ["Holes, whose edge lies at a point near k = (0.67, 0, −0.44): 0.72 mₑ along b, 22.1 along a and 2000 along c, with a harmonic mean of 2.09. Their density-of-states mass, with all bands and valleys, is 7.78 mₑ. At the edge's own wavevector, the next band lies 0.09 eV lower. Among the states within 0.1 eV of the edge, that vertical distance falls to zero."]}, "run_times": {"this_property": ["Our DFT code, r²SCAN single point with band energies, 5 runs (20 atoms, 30 k-points): from 14 s (bands at 53 k-points) to 52 s (bands at 320 k-points) on 16 vCPUs (Intel Xeon), summing to 2.5 min.", "Our DFT code, r²SCAN single point with band energies (20 atoms, 30 k-points, bands at 2 k-points): 19 s on 4 vCPUs (Intel Xeon).", "BoltzTraP2, band interpolation and Boltzmann transport (20 atoms, 7 bands, 557 irreducible k-points): 5 s on 4 vCPUs (Intel Xeon).", "Together these used 42 vCPU-minutes."]}}